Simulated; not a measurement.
{"formula": "Tl2Mo2O7", "space_group": "P-1", "property": "Bader charges", "method": {"name": "r²SCAN, with Bader's analysis of the density", "program": "our DFT code", "known_error": "In our tests on over 100 crystals, our DFT code's and VASP's mean charges of an element differed by 0.01 e in the median, and by about 0.3 e at most, in perchlorates, where our DFT code's match a calculation with all the electrons."}, "notes": ["Sites are numbered by element in the order of the structure's list, and are given only where an element's atoms differ by 0.05 e or more.", "A Bader charge is not an oxidation state: in a salt it's usually smaller, and in an alloy it also counts how the atoms share the space.", "Our own script averages the atoms' charges, and gives any maximum of the density on a bond between two like atoms of a non-metal or metalloid to those atoms.", "The values leave out spin–orbit coupling.", "The remaining notes are on the crystal's structure and ground state.", "The gap in r²SCAN is typically 20 to 30% too narrow, by our tests."], "caution": "The crystal's structure or ground state is in some doubt; see the notes after the results.", "structure": {"cell": {"a": 7.191, "b": 7.321, "c": 7.726, "alpha": 83.56, "beta": 67.71, "gamma": 87.12}, "sites": [["Tl", "2i", 0.1837, 0.3205, 0.3518], ["Tl", "2i", 0.2614, 0.8711, 0.0724], ["Mo", "2i", 0.2552, 0.4174, 0.8024], ["Mo", "2i", 0.3315, 0.8507, 0.5484], ["O", "2i", -0.0028, 0.4008, 0.8514], ["O", "2i", 0.1205, 0.9598, 0.6937], ["O", "2i", 0.2311, 0.7065, 0.441], ["O", "2i", 0.326, 0.2961, 0.9753], ["O", "2i", 0.3395, 0.6575, 0.7598], ["O", "2i", 0.3796, 0.3141, 0.5936], ["O", "2i", 0.4517, 0.0303, 0.3592]], "relaxed_in": "r²SCAN", "starting_structure": "a guess, made by putting other elements into another crystal's structure, and relaxing or resizing it with learned potentials"}, "values": {"mean_charges_e": {"Tl": 0.86, "Mo": 2.74, "O": -1.03}, "charges_of_unlike_sites_e": {"Mo1": 2.71, "Mo2": 2.76, "O1": -1.03, "O2": -0.94, "O3": -0.98, "O4": -1.01, "O5": -1.12, "O6": -1.04, "O7": -1.08}, "mean_basin_volumes_Å3": {"Tl": 28.6, "Mo": 10.0, "O": 15.7}}, "ground_state": {"method": "r²SCAN", "program": "our DFT code", "energy_above_hull_meV_per_atom": 0, "magnetic_order": "none"}, "notes_on_the_results": {"notes": ["The remaining notes are on the crystal's structure and ground state.", "Learned potentials relaxed some other structures of this formula and put them higher, and DFT didn't calculate them, so one may still be lower."]}, "run_times": {"this_property": ["Our DFT code, r²SCAN single point with Bader charges (22 atoms, 120 k-points): 27 s on 16 vCPUs (Intel Xeon)."]}}